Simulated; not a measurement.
{"property": "energy of slip along a plane", "host": "CoSi2", "host_structure": "fluorite-type", "slip": "slip by [1 0 0] on (0 0 1)", "condition": "−3% of normal strain", "series": ["The slip by [1 0 0] on (0 0 1) in fluorite-type CoSi2, by normal strain"], "definition": "It's the generalised stacking-fault energy: the excess over the perfect crystal, for each unit of area, as the crystal above a plane slips on that below. Its highest value is the unstable fault energy, and isn't a dislocation's Peierls barrier. On the straight path the atoms and the cell relax only along the normal. Its second half mirrors its first. On the free path they also relax sideways, at right angles to the vector. No atom relaxes along the vector, and the plane keeps its smallest cell, so a lower route may exist. Where the plane has unlike gaps between its layers of atoms, the curve is for one of them, which the structure shows. The strain lies along the normal, with the plane's lattice held. Every functional's energy is at r²SCAN's constant normal stress, and counts the work done against that, which is most of the strain's effect, so their agreement on it says little.", "method": "r²SCAN, with plane waves and PAW, in a leaning periodic cell of 27 atoms with no vacuum, and one slip plane in its 23 Å. The learned potential PET-MAD mapped 187 shifts, up to 1.9 Å to either side of the straight path, in the unstrained neutral crystal. Its lowest route gave the free path's starts. The plane waves faded out smoothly about a cutoff of 510 eV, with Gaussian smearing of 0.2 eV, and energies are taken to zero width. It was relaxed on 9×9×1 k-points, and its energy is on 15×15×2. The DFT code's search for lower electronic states ran on each final structure, and included magnetic ones. PBEsol, RPBE and LDA repeated the highest points as single points on r²SCAN's structures, at 390, 390 and 390 eV. The structures were scaled by 0.999 for PBEsol, 1.014 for RPBE and 0.992 for LDA, which brings the pure host to that functional's own volume. There is no spin–orbit coupling, and no vibration or temperature. Neighbours are listed out to 2.81 Å, or to 1.22 times the nearest one's distance if that is more.", "known_errors": "The energy of slip hasn't been checked against measurements. Cells half as long again moved six curves' tops by 0.3% on average. A search on a wider grid, with about four times the points, found no lower unbroken path for any of 20 curves drawn at random. The effect of strain or of carriers hasn't been checked against measurements.", "geometry_r2SCAN": {"vector_in_the_printed_cells_ang": [3.759, 3.759, 0.0], "its_length_ang": 5.316, "gap_between_the_atomic_planes_ang": 1.289}, "straight_path": {"highest_energy_mJ_per_m2": {"r2SCAN": 2398, "PBEsol": 2282, "RPBE": 2056, "LDA": 2339}, "its_share_of_the_vector": 0.25, "steepest_slope_r2SCAN_GPa": 27.63, "curve_r2SCAN": {"share_of_the_vector": [0.062, 0.125, 0.188, 0.25, 0.312, 0.375, 0.438, 0.5], "energy_mJ_per_m2": [489, 1375, 2049, 2398, 2263, 1798, 1091, 683], "restoring_stress_GPa": [25.28, 24.27, 15.66, 3.38, -9.25, -18.63, -21.16, 0.0], "expansion_along_the_normal_ang": [0.06, 0.18, 0.09, 0.05], "shortest_distance_across_the_plane_ang": ["Co–Si 2.16", "Co–Si 2.15", "Co–Si 2.17", "Co–Si 2.17", "Co–Si 2.14", "Co–Si 2.12", "Co–Si 2.14", "Co–Si 2.26"]}, "at_the_highest_point_r2SCAN": {"on_the_coarser_mesh_mJ_per_m2": 2491, "nearest_inequivalent_atoms": [{"element": "Co", "height_ang": -3.38, "neighbours_ang": "4 Si at 2.274, 4 Si at 2.282", "bader_charge_e": -1.31}, {"element": "Si", "height_ang": -2.1, "neighbours_ang": "2 Co at 2.254, 2 Co at 2.274, 1 Si at 2.576, 4 Si at 2.658", "bader_charge_e": 0.75}, {"element": "Co", "height_ang": -0.86, "neighbours_ang": "2 Si at 2.166, 4 Si at 2.254", "bader_charge_e": -1.21}, {"element": "Si", "height_ang": 0.86, "neighbours_ang": "1 Co at 2.166, 2 Co at 2.220, 1 Si at 2.553, 4 Si at 2.658", "bader_charge_e": 0.54}, {"element": "Co", "height_ang": 2.04, "neighbours_ang": "4 Si at 2.220, 4 Si at 2.326", "bader_charge_e": -1.32}, {"element": "Si", "height_ang": 3.41, "neighbours_ang": "2 Co at 2.264, 2 Co at 2.326, 1 Si at 2.553, 1 Si at 2.579, 4 Si at 2.658", "bader_charge_e": 0.65}], "cell_ang": [[3.759, 0.0, 0.0], [0.0, 3.759, 0.0], [-0.94, -0.94, 23.568]], "atoms_ang": ["Si 0.000 1.879 0.633", "Si 1.879 0.000 0.633", "Co 1.879 1.879 1.923", "Si 1.879 0.000 3.212", "Si 0.000 1.879 3.212", "Co 0.000 0.000 4.505", "Si 0.000 1.879 5.795", "Si 1.879 0.000 5.795", "Co 1.879 1.879 7.090", "Si 1.879 0.000 8.371", "Si 0.000 1.879 8.371", "Co 0.000 0.000 9.614", "Si 0.940 2.819 11.325", "Si 2.819 0.940 11.325", "Co 2.819 2.819 12.508", "Si 2.819 0.940 13.878", "Si 0.940 2.819 13.878", "Co 0.940 0.940 15.141", "Si 0.940 2.819 16.457", "Si 2.819 0.940 16.457", "Co 2.819 2.819 17.746", "Si 2.819 0.940 19.039", "Si 0.940 2.819 19.039", "Co 0.940 0.940 20.332", "Si 0.940 2.819 21.621", "Si 2.819 0.940 21.621", "Co 2.819 2.819 22.910"]}}, "free_path": {"highest_energy_mJ_per_m2": {"r2SCAN": 2273, "PBEsol": 2139, "RPBE": 1925, "LDA": 2202}, "its_share_of_the_vector": 0.25, "curve_r2SCAN": {"share_of_the_vector": [0.062, 0.125, 0.188, 0.25, 0.312, 0.375, 0.438, 0.5, 0.562, 0.625, 0.688, 0.75, 0.812, 0.875, 0.938], "energy_mJ_per_m2": [397, 1232, 1939, 2273, 2098, 1580, 948, 683, 948, 1580, 2098, 2273, 1939, 1232, 397], "restoring_stress_GPa": [21.8, 25.02, 16.51, 1.62, -10.83, -19.75, -15.24, 0.0, 15.23, 19.74, 10.83, -1.62, -16.51, -25.02, -21.81], "expansion_along_the_normal_ang": [0.03, 0.1, 0.05, 0.05, 0.05, 0.1, 0.03], "move_to_the_side_ang": [0.0, 0.0, 0.0, 0.0, 0.0, 0.0, 0.0, 0.0, 0.0, 0.0, 0.0, 0.0, 0.0, 0.0, 0.0], "shortest_distance_across_the_plane_ang": ["Co–Si 2.18", "Co–Si 2.14", "Co–Si 2.15", "Co–Si 2.15", "Co–Si 2.14", "Co–Si 2.13", "Co–Si 2.17", "Co–Si 2.26", "Co–Si 2.17", "Co–Si 2.13", "Co–Si 2.14", "Co–Si 2.15", "Co–Si 2.15", "Co–Si 2.14", "Co–Si 2.18"]}, "at_the_highest_point_r2SCAN": {"on_the_coarser_mesh_mJ_per_m2": 2362, "nearest_inequivalent_atoms": [{"element": "Co", "height_ang": -3.34, "neighbours_ang": "2 Si at 2.270, 4 Si at 2.280, 2 Si at 2.283", "bader_charge_e": -1.3}, {"element": "Si", "height_ang": -2.06, "neighbours_ang": "1 Co at 2.260, 2 Co at 2.269, 1 Co at 2.278, 1 Si at 2.576, 1 Si at 2.643, 2 Si at 2.658, 1 Si at 2.672", "bader_charge_e": 0.74}, {"element": "Co", "height_ang": -0.8, "neighbours_ang": "2 Si at 2.147, 2 Si at 2.260, 2 Si at 2.268", "bader_charge_e": -1.26}, {"element": "Si", "height_ang": 0.8, "neighbours_ang": "1 Co at 2.147, 1 Co at 2.159, 1 Co at 2.286, 1 Si at 2.445, 1 Si at 2.554, 2 Si at 2.666", "bader_charge_e": 0.59}, {"element": "Co", "height_ang": 1.98, "neighbours_ang": "2 Si at 2.159, 2 Si at 2.286, 2 Si at 2.320, 2 Si at 2.330", "bader_charge_e": -1.34}, {"element": "Si", "height_ang": 3.35, "neighbours_ang": "1 Co at 2.259, 1 Co at 2.270, 1 Co at 2.320, 1 Co at 2.330, 1 Si at 2.555, 1 Si at 2.578, 1 Si at 2.640, 2 Si at 2.658, 1 Si at 2.676", "bader_charge_e": 0.64}], "cell_ang": [[3.759, 0.0, 0.0], [0.0, 3.759, 0.0], [-0.939, -0.94, 23.47]], "atoms_ang": ["Si 0.000 1.879 0.691", "Si 1.882 -0.002 0.691", "Co 1.881 1.878 1.981", "Si 1.880 -0.001 3.270", "Si 0.002 1.878 3.270", "Co 0.001 -0.001 4.562", "Si 0.001 1.879 5.853", "Si 1.881 -0.002 5.853", "Co 1.881 1.878 7.149", "Si 1.875 0.004 8.429", "Si 0.006 1.873 8.429", "Co 0.001 -0.001 9.691", "Si 1.016 2.743 11.288", "Si 2.745 1.014 11.287", "Co 2.821 2.818 12.470", "Si 2.827 0.932 13.839", "Si 0.935 2.824 13.839", "Co 0.941 0.938 15.103", "Si 0.939 2.819 16.418", "Si 2.822 0.936 16.418", "Co 2.821 2.818 17.705", "Si 2.820 0.939 18.999", "Si 0.942 2.817 18.999", "Co 0.941 0.938 20.293", "Si 0.940 2.819 21.581", "Si 2.822 0.937 21.581", "Co 2.821 2.818 22.870"]}}, "perfect_crystal_r2SCAN": {"space_group": "Fm-3m (225)", "unstrained_cell_to_which_the_indices_refer": {"a_ang": 5.316, "b_ang": 5.316, "c_ang": 5.316, "alpha": 90.0, "beta": 90.0, "gamma": 90.0}, "bulk_modulus_at_fixed_shape_and_sites_GPa": 197, "stress_xx_yy_zz_GPa_tension_positive": [-5.2, -5.2, -9.1], "atoms": [{"element": "Si", "neighbours_ang": "4 Co at 2.279, 2 Si at 2.578, 4 Si at 2.658", "bader_charge_e": 0.65}, {"element": "Co", "neighbours_ang": "8 Si at 2.279", "bader_charge_e": -1.3}]}, "run_times": ["r²SCAN relaxation of the perfect crystal, in the DFT code (3 atoms): 17 s on 8 vCPUs (AMD EPYC).", "a search of paths of slip on the learned potential PET-MAD (15 atoms): 34 s on 16 vCPUs (Intel Xeon).", "r²SCAN single points of the perfect crystal, in the DFT code (27 atoms): 476 s on 8 vCPUs (Intel Xeon).", "r²SCAN relaxations and single points along a slip, in the DFT code, 23 runs (27 atoms): 78 to 1,111 s each on 16 vCPUs (AMD EPYC, AMD EPYC 9755, Intel Xeon, Intel Xeon 6975P-C, Intel Xeon Platinum 8488C).", "PBEsol search for the perfect crystal's volume, in the DFT code (3 atoms): 5 s on 8 vCPUs (AMD EPYC).", "PBEsol single points on r²SCAN's structures, in the DFT code (27 atoms): 219 s on 16 vCPUs (AMD EPYC).", "RPBE search for the perfect crystal's volume, in the DFT code (3 atoms): 7 s on 8 vCPUs (AMD EPYC).", "RPBE single points on r²SCAN's structures, in the DFT code (27 atoms): 243 s on 16 vCPUs (AMD EPYC).", "LDA search for the perfect crystal's volume, in the DFT code (3 atoms): 8 s on 8 vCPUs (AMD EPYC).", "LDA single points on r²SCAN's structures, in the DFT code (27 atoms): 445 s on 16 vCPUs (Intel Xeon)."]}